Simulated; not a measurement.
{"series": "Paramagnetic pairs with S on a site of As in zinc-blende GaAs, at the charge 0", "what_changes": "its partner (a small v is a vacancy)", "about": "These values are gathered from the members' own records, and the series may have further members that aren't given here. A pair of members is compared in the methods that have both. The methods disagree on it if two put it in opposite orders, each by more than any stated margin, and it's otherwise too close to tell if one is within that margin. Signs are counted likewise. A percentage is null where the mean size is within the margin. Agreement between methods doesn't show that they're right.", "quantities": [{"quantity": "the principal hyperfine coupling of ⁷⁵As, for the shell and along the axis where it's largest in HSE06, in MHz", "methods_and_checks": ["These are calculated by DFT in VASP, in HSE06, a dielectric-dependent PBE0, r²SCAN and PBEsol, all at HSE06's static structure, with no spin–orbit coupling. Even in the hybrids, a small isotropic part can be off by tens of per cent or more for that reason, as each record's tests on radicals show. Each cell has one k-point. For the same spin density a coupling goes as 1/S. Against measured couplings, HSE06's median error in size was 7% for nuclei other than transition-metal guests' own, which passed our check, and 39% for those, which missed it: d³ and d⁵ ions were too small, and the d⁷ and d⁸ ions of Co, Ni and Cu too large."], "members": [{"member": "Ga_As, S = 1/2", "note": "its one k-point may be rough", "HSE06": 108.0, "DD-PBE0": 96.0, "r²SCAN": 114.0, "PBEsol": 89.4}, {"member": "N_As, S = 1/2", "note": "never the lowest charge; its spin is spread widely", "HSE06": 203.0, "DD-PBE0": 168.0, "r²SCAN": 178.0, "PBEsol": 132.0}, {"member": "v_Ga, S = 1", "note": "another state is close. In PBEsol this coupling differs between the one k-point and a mesh by 19% of the larger.", "HSE06": 360.0, "DD-PBE0": 280.0, "r²SCAN": 313.0, "PBEsol": 183.0}], "agreement": {"margin": 1.0, "all methods": {"on_each_member's_sign": {"agree": 3, "disagree": 0}, "on_each_pair's_order": {"agree": 3, "disagree": 0}}, "DD-PBE0 against HSE06": {"on_each_member's_sign": {"agree": 3, "disagree": 0}, "on_each_pair's_order": {"agree": 3, "disagree": 0}, "mean_difference": -42.3, "mean_absolute_difference_as_percent_of_the_mean_size": 18.9, "mean_absolute_difference_in_changes_between_members_as_percent_of_their_mean_size": 27.0}, "r²SCAN against HSE06": {"on_each_member's_sign": {"agree": 3, "disagree": 0}, "on_each_pair's_order": {"agree": 3, "disagree": 0}, "mean_difference": -22.0, "mean_absolute_difference_as_percent_of_the_mean_size": 11.6, "mean_absolute_difference_in_changes_between_members_as_percent_of_their_mean_size": 21.0}, "PBEsol against HSE06": {"on_each_member's_sign": {"agree": 3, "disagree": 0}, "on_each_pair's_order": {"agree": 3, "disagree": 0}, "mean_difference": -88.9, "mean_absolute_difference_as_percent_of_the_mean_size": 39.7, "mean_absolute_difference_in_changes_between_members_as_percent_of_their_mean_size": 62.9}}}, {"quantity": "the principal hyperfine coupling of ⁶⁹Ga, for the shell and along the axis where it's largest in HSE06, in MHz", "methods_and_checks": ["These are calculated by DFT in VASP, in HSE06, a dielectric-dependent PBE0, r²SCAN and PBEsol, all at HSE06's static structure, with no spin–orbit coupling. Even in the hybrids, a small isotropic part can be off by tens of per cent or more for that reason, as each record's tests on radicals show. Each cell has one k-point. For the same spin density a coupling goes as 1/S. Against measured couplings, HSE06's median error in size was 7% for nuclei other than transition-metal guests' own, which passed our check, and 39% for those, which missed it: d³ and d⁵ ions were too small, and the d⁷ and d⁸ ions of Co, Ni and Cu too large."], "members": [{"member": "Ga_As, S = 1/2", "note": "its one k-point may be rough", "HSE06": 588.0, "DD-PBE0": 505.0, "r²SCAN": 511.0, "PBEsol": 449.0}, {"member": "N_As, S = 1/2", "note": "never the lowest charge; its spin is spread widely", "HSE06": 2598.0, "DD-PBE0": 2108.0, "r²SCAN": 2374.0, "PBEsol": 1692.0}, {"member": "v_Ga, S = 1", "note": "another state is close. In PBEsol this coupling differs between the one k-point and a mesh by 10% of the larger.", "HSE06": -27.7, "DD-PBE0": -20.5, "r²SCAN": -22.2, "PBEsol": -12.5}], "agreement": {"margin": 1.0, "all methods": {"on_each_member's_sign": {"agree": 3, "disagree": 0}, "on_each_pair's_order": {"agree": 3, "disagree": 0}}, "DD-PBE0 against HSE06": {"on_each_member's_sign": {"agree": 3, "disagree": 0}, "on_each_pair's_order": {"agree": 3, "disagree": 0}, "mean_difference": -189.0, "mean_absolute_difference_as_percent_of_the_mean_size": 18.1, "mean_absolute_difference_in_changes_between_members_as_percent_of_their_mean_size": 18.9}, "r²SCAN against HSE06": {"on_each_member's_sign": {"agree": 3, "disagree": 0}, "on_each_pair's_order": {"agree": 3, "disagree": 0}, "mean_difference": -98.5, "mean_absolute_difference_as_percent_of_the_mean_size": 9.5, "mean_absolute_difference_in_changes_between_members_as_percent_of_their_mean_size": 8.7}, "PBEsol against HSE06": {"on_each_member's_sign": {"agree": 3, "disagree": 0}, "on_each_pair's_order": {"agree": 3, "disagree": 0}, "mean_difference": -343.0, "mean_absolute_difference_as_percent_of_the_mean_size": 33.0, "mean_absolute_difference_in_changes_between_members_as_percent_of_their_mean_size": 35.1}}}]}